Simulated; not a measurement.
{"reaction": "WBr5 + BCl3 → WBr4Cl + BBrCl2", "what": "Exchange of ligands in the gas: Br on W changes places with Cl on the B of BCl3.", "about": "One reaction of two uncharged molecules in the gas. The first is a precursor for atomic layer or chemical vapour deposition, a fragment of one or the product of its earlier exchanges, and the other a co-reactant, etchant, by-product or radical that it may meet. Such reactions run where doses overlap, and are only analogues of those on a surface. The reaction was listed by rule, so the same pair may react faster in another way, and its molecules may never have been made. Each is taken as a monomer, though some, such as BH3 and many of Al's, dimerise. Formulas show which atoms are joined, and no multiple bonds.", "method": {"program": "PySCF 2.15.1, in Gaussian basis sets with density fitting. Elements beyond Kr have scalar-relativistic core potentials, and lighter ones no relativity.", "search": "The learned potential OrbMol-v2 searched each molecule's shapes, conformers and spins. It sought the path from random guesses with the bonds half made, and by drawing the free molecules together, and followed each saddle down on both sides. Isomers of one complex are taken to interconvert freely.", "structures": "The lowest few forms of each molecule and the lowest path's saddles were relaxed in ωB97X-D3(BJ), in def2-TZVP with def2-SVP on C and H. So were that path's intermediates, and the reactants' complex and the deepest one where the potential binds them by over 34 kJ/mol, in one whole spin. That functional also gave the harmonic vibrations (by finite differences), the dipoles, the Mayer bond orders and the Hirshfeld charges, whose free atoms are spherical, spin-restricted Hartree–Fock ones.", "energies": "Single points on those structures in def2-TZVPD, with no counterpoise correction. ωB97M-V is the main method, and each molecule has the spin that is lowest in it. Open shells are unrestricted, and so is a singlet saddle, pair's complex or molecule with a partly filled d shell, where ωB97X-D3(BJ) finds that lower. Those states were tested for stability only in that functional, from which the others start. The d⁰ molecules of Cr, Ru and Os were tested too, unless a doubt says otherwise, but are taken as open shells only where all four functionals prefer that by 8 kJ/mol or more, since exact exchange favours it. Other singlet molecules are restricted and untested. r²SCAN has no exact exchange, and usually puts barriers too low. Spin–orbit coupling is left out, but for the levels of free O, OH and halogen atoms, which are from separate first-order PBE0 runs in our DFT code.", "CCSD(T)": "On restricted Hartree–Fock orbitals with a frozen core, in def2-TZVPP, plus MP2's change on going to def2-QZVPP. It isn't extrapolated to a complete basis. Transition metals' outer s and p shells, and the d shells of Ga to Br and In to I, are correlated in these valence bases with no counterpoise correction, which overbinds their saddles and complexes (by up to 26 kJ/mol, or 39%, in a few tests in MP2).", "thermal_terms": "Ideal gases at 1 bar, of rigid rotors with unscaled harmonic vibrations, each in one conformer. The entropy of modes under about 100 cm⁻¹ is damped by Grimme's formula. All the methods share these terms.", "rates": "Transition-state theory from the free reactants over each saddle, with Eckart's tunnelling. That is in series with their meeting, as hard spheres 5 Å across, and with the products' parting, by detailed balance with such a meeting (or for a single product, with its falling apart at kT/h). They're forward rates, in the limit of high pressure, with any complex in a steady state. An error of 10 kJ/mol changes one eightfold at 300 °C. The shared entropies' error can be tenfold too, and isn't in the spread."}, "known_errors": ["Against measurements on small molecules, ωB97M-V missed three of our five marks. Its reaction enthalpies are off by 7 kJ/mol on average (8%) in 27 cases with no transition metal, which passed, and by 20 (24%) in 14 with one, which missed. Its 16 rates of abstraction are off threefold on average, which passed. Its 12 other rates are off twentyfold, and their changes between like cases by 106%, which missed. The worst are its only two of transition metals: Ti(NMe2)4 with NH3 is ten million times too slow, for no known reason, and Fe(CO)4 with H2, which changes spin, 20,000 times too fast. Its 20 activation energies are off by 7 kJ/mol (42%), which missed. In that order CCSD(T), which lacks that Ti case, is off by 6%, 16%, elevenfold, eightfold and 21%. Four more cases have no calculated rate. Nearly all the rates are of silanes and germanes, and none is of Mo, W, Ru, Rh or Ir, nor of an exchange between centres, a silylation, an addition to an oxo or a transfer of O.", "In 47 random cases with a rate, most of them small, a separate search from other random starts gave one over ten times higher in 1 (2%), by 300,000 times, and over ten times lower in 2.", "DFT refines only the potential's lowest saddle for a stage, unless that fails. "], "molecules": {"WBr5": {"spin": "doublet", "reacting_bonds": ["W–Br 2.39 Å, order 1.20"], "charges_e": ["W +0.39"], "dipole_D": 1.19, "symmetry_number": 2}, "BCl3": {"spin": "singlet", "reacting_bonds": ["B–Cl 1.74 Å, order 1.33"], "charges_e": ["B +0.16"], "dipole_D": 0.0, "symmetry_number": 6}, "WBr4Cl": {"spin": "doublet", "reacting_bonds": ["W–Cl 2.21 Å, order 1.25"], "charges_e": ["W +0.41"], "dipole_D": 0.7, "symmetry_number": 2}, "BBrCl2": {"spin": "singlet", "reacting_bonds": ["B–Br 1.90 Å, order 1.34"], "charges_e": ["B +0.14"], "dipole_D": 0.05, "symmetry_number": 2}}, "reaction_enthalpy_at_298_K_kJ_mol": {"ωB97M-V": 11.0, "PW6B95-D3(BJ)": 13.9, "PBE0-D3(BJ)": 12.5, "r²SCAN-D4": 10.6, "CCSD(T)": 13.0, "range": "3.3 kJ/mol, 27% of their mean size", "signs": "agree"}, "of_which_zero_point_kJ_mol": -0.1, "reaction_entropy_at_298_K_J_mol_K": 11.5, "ωB97M-V_reaction_free_energy_at_1_bar_kJ_mol": {"100 °C": 6.6, "200 °C": 5.2, "300 °C": 3.8, "400 °C": 2.3}, "paths": [{"whole_spin": "doublet", "tries": 192, "path": "The lowest found. A lower one may exist.", "stages": [{"saddle_between": "the reactants' complex and an intermediate with both the old and the new bonds, by descents in DFT", "imaginary_mode_cm-1": "116i", "enthalpy_over_the_free_reactants_at_298_K_kJ_mol": {"ωB97M-V": 5.7, "PW6B95-D3(BJ)": 1.1, "PBE0-D3(BJ)": 2.0, "r²SCAN-D4": 7.8, "range": "6.7 kJ/mol, of values near zero", "signs": "too near zero to tell"}, "of_which_zero_point_kJ_mol": 0.9, "entropy_at_298_K_J_mol_K": -183.0, "parting": ["W–Br 2.51 Å, order 0.88", "B–Cl 1.83 Å, order 1.03"], "forming": ["W–Cl 2.67 Å, order 0.36", "B–Br 2.71 Å, order 0.23"], "charge_on_the_first_reactants_atoms_e": -0.05, "spin_on_them": 0.98, "structure_Å": "W 0.00 0.00 0.00; Br -0.91 -0.89 -2.16; Br 2.03 -1.20 -0.50; Br 0.56 2.10 -0.93; Br -2.28 0.45 0.65; Br 0.80 0.55 2.23; Cl -0.33 -4.20 -1.54; B -1.37 -3.11 -0.67; Cl -3.09 -3.15 -0.81; Cl -0.70 -2.42 0.88"}, {"saddle_between": "an intermediate with both the old and the new bonds and the products' complex, by descents in DFT", "imaginary_mode_cm-1": "122i", "enthalpy_over_the_free_reactants_at_298_K_kJ_mol": {"ωB97M-V": 14.7, "PW6B95-D3(BJ)": 11.5, "PBE0-D3(BJ)": 12.1, "r²SCAN-D4": 17.7, "range": "6.2 kJ/mol, 44% of their mean size", "signs": "agree"}, "of_which_zero_point_kJ_mol": 0.4, "entropy_at_298_K_J_mol_K": -181.0, "parting": ["W–Br 2.77 Å, order 0.39", "B–Cl 2.63 Å, order 0.20"], "forming": ["W–Cl 2.36 Å, order 0.91", "B–Br 1.98 Å, order 1.04"], "charge_on_the_first_reactants_atoms_e": 0.09, "spin_on_them": 0.93, "structure_Å": "W 0.00 0.00 0.00; Br -0.82 -1.84 -1.33; Br 0.24 2.19 0.99; Br -2.34 1.15 -0.93; Br 2.08 -0.93 0.66; Br -1.20 -0.81 1.95; Cl -1.74 0.96 -4.02; B -1.49 1.86 -2.57; Cl 0.89 0.91 -1.99; Cl -1.07 3.54 -2.56"}], "lowest_complexes_found": [{"what": "an intermediate with both the old and the new bonds", "enthalpy_over_the_free_reactants_at_298_K_kJ_mol": {"ωB97M-V": 0.6, "PW6B95-D3(BJ)": -3.4, "PBE0-D3(BJ)": -6.6, "r²SCAN-D4": 3.8, "range": "10.4 kJ/mol, of values near zero", "signs": "differ"}, "entropy_at_298_K_J_mol_K": -179.1, "parting": ["W–Br 2.62 Å, order 0.59", "B–Cl 1.94 Å, order 0.82"], "forming": ["W–Cl 2.53 Å, order 0.54", "B–Br 2.13 Å, order 0.78"], "charge_on_the_first_reactants_atoms_e": 0.16, "spin_on_them": 0.97}]}], "rates": {"°C": [100, 200, 300, 400], "log10_rate_constant_cm3_per_molecule_and_s": {"ωB97M-V": [-18.1, -17.5, -17.2, -16.9], "PW6B95-D3(BJ)": [-17.6, -17.2, -16.9, -16.7], "PBE0-D3(BJ)": [-17.7, -17.3, -16.9, -16.7], "r²SCAN-D4": [-18.5, -17.9, -17.5, -17.2], "range": [0.9, 0.7, 0.6, 0.5]}, "ωB97M-V_log10_chance_per_collision": [-8.4, -7.9, -7.6, -7.4], "ωB97M-V_limited_at_300_°C_by": "a saddle", "ωB97M-V_tunnelling_factor_at_the_highest_saddle": [1.0, 1.0, 1.0, 1.0]}, "doubts": ["An open 5d shell has strong spin–orbit coupling, which is left out, and can move these energies by tens of kJ/mol."], "run_times": ["search over shapes, conformers and spins, with the learned potential OrbMol-v2, 4 runs (4 to 6 atoms): 11 to 19 s each on 4 vCPUs (AMD EPYC, Intel Xeon).", "ωB97X-D3(BJ) relaxations and vibrations, and single points in four functionals, in PySCF, 2 runs (6 atoms): 6,955 to 8,581 s each on 16 vCPUs (AMD EPYC).", "ωB97X-D3(BJ) relaxations and vibrations, and single points in four functionals, in PySCF (4 atoms): 66 s on 4 vCPUs (AMD EPYC).", "ωB97X-D3(BJ) relaxations and vibrations, and single points in four functionals, in PySCF (4 atoms): 57 s on 8 vCPUs (AMD EPYC).", "search for a reaction's path, with the learned potential OrbMol-v2, 2 runs (10 atoms): 131 to 297 s each on 16 vCPUs (AMD EPYC).", "ωB97X-D3(BJ) saddle search and vibrations, and single points in four functionals, in PySCF, 2 runs (10 atoms): 22,096 to 27,087 s each on 16 vCPUs (AMD EPYC).", "ωB97X-D3(BJ) relaxation of a complex, its vibrations, and single points in four functionals, in PySCF (10 atoms): 9,888 s on 16 vCPUs (Intel Xeon).", "CCSD(T) in a triple-zeta basis, and MP2 in that and a quadruple-zeta one, in PySCF, 2 runs (6 atoms): 7,500 to 10,660 s each on 32 vCPUs (AMD EPYC, Intel Xeon).", "CCSD(T) in a triple-zeta basis, and MP2 in that and a quadruple-zeta one, in PySCF (4 atoms): 63 s on 4 vCPUs (AMD EPYC).", "CCSD(T) in a triple-zeta basis, and MP2 in that and a quadruple-zeta one, in PySCF (4 atoms): 47 s on 8 vCPUs (AMD EPYC)."]}